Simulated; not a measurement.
{"property": "local vibrational modes of a defect", "host": "wurtzite GaN", "formula": "GaN", "defect": "O on a site of N paired with a vacancy of Ga", "symbol": "O_N–v_Ga", "charge": "-2", "space_group_of_the_host": "P6_3mc", "series": ["Local modes of O on a site of N paired with another defect, in wurtzite GaN", "Local modes of O_N–v_Ga in wurtzite GaN, by charge", "Local modes of O_N–v_Ga(-2) across hosts"], "method": "Every value is calculated by DFT, and not measured, in the plane-wave PAW program VASP 6.6.1, and is in the meta-GGA r²SCAN unless it's under another method's name. The cell has 72 sites, on the lattice of r²SCAN in our DFT code, with one mean-value k-point, a cutoff of 500 eV and the PAW files Ga_d_GW, N_GW_new and O_GW_new. Its charge has a uniform background, and its forces no correction for that. Each run began with a rough one in PBEsol, from neutral atoms, whose mismatch in charge can set off a BRMIX warning there. The form and spin that it starts from were the lowest at this charge in HSE06, in a search of many sites, shapes and spins in our DFT code, on an earlier build, in which this charge is stable for some Fermi levels. That leaves out states whose carrier spreads into the host's bands. Such a search misses a lower form in about 4% of cases. r²SCAN relaxed that start, and moved the light atom (O#1) by ±0.02 Å along three axes. The other force constants began as the perfect supercell's in r²SCAN, with guessed springs for new bonds. Those that a local mode needs were then calculated, by further moves along it, until at least 95% of it lay along calculated moves. That analysis is by our own code. To compare methods, the screened hybrid HSE06 and the GGAs PBEsol and RPBE were each set to relax the defect in that cell, and to move it there along the highest of those modes, up to three (only the highest of a degenerate set), allowing for a small change in their shape. All keep that one lattice. Each method's own would change its values. There is no dispersion term, spin–orbit coupling, temperature or zero-point expansion of the lattice.", "lab_check": "For modes of heavier atoms, r²SCAN passed a check against 45 measured lines in semiconductors, with none in an oxide. It found no mode for one. Its harmonic values of the rest were 2.0% off on average and 9% at worst, and its changes between defects in one host were 8% off, with the right sign in 269 of the 270 that were over 3%. HSE06 was about 2% off, and PBEsol and RPBE 3 to 4% too low. Over both H and heavier atoms, 45 isotope shifts were 4.6% off. Most of the measured lines were read in abstracts, reviews and tables, and no mode in a gap of the host's bands was among them.", "known_error": "In 95 defects in oxides, nitrides and other crystals with wide gaps, a cell of about twice this size changed local modes by 0.5% on average and 2.6% at most, but for one that relaxed otherwise. A 2×2×2 k-mesh changed those of about 120 defects by 0.2% on average and 3% at most. Harder PAW files at 950 eV changed 115 defects' modes by 0.5% on average and 7% at most. Moving every atom changed three defects' by at most 0.2%. A mode near a band's edge can count as local in one cell and not in another, and one can be missed if it's weakly localised, above all in a gap, or if it lies mostly on a displaced neighbour. Under 1,000 cm⁻¹ HSE06's values, which come from its forces, are now and then rough. ", "definitions": "A local mode here lies outside the perfect crystal's phonon bands (over 1% above their top, or in a gap and 2.5% clear of them), and has at least 30% of its kinetic energy on the light atoms and their neighbours. The defect's other atoms may have modes of their own, which are given apart, and only where they were calculated and lie over 2% above the bands. The point group is that of the atoms within about 3 Å of the defect, to 0.05 Å. Modes that it makes degenerate are given as one, at their mean, since the cell's shape and its k-points can split them, and can lower the point group too. Wavenumbers are harmonic unless they're called anharmonic, and are for each element's commonest isotope. Whether a mode shows in infrared absorption or Raman scattering isn't calculated. A light atom's force constants and own wavenumbers are with every other atom held, along its three principal axes, and aren't lines of a spectrum. Its quartiles are those of the wavenumbers among which its kinetic energy along that axis is shared once all atoms move. Inside the host's bands these are rough, since they rest mostly on the perfect crystal's force constants, and are no sharp lines. A small v is a vacancy.", "structure_in_r²SCAN": {"shape": "One O lies on a 4-fold site of N, with 3 Ga at 1.90 to 1.91 Å. A 4-fold site of Ga is empty, 2.22 Å from the O.", "point_group": "Cs", "atoms_Å": {"O#1": "0.000 0.000 0.000", "Ga#2": "0.222 -1.731 0.744", "Ga#3": "-1.391 1.056 0.742", "Ga#4": "0.238 0.132 -1.893"}, "largest_force_left_eV/Å": 0.003}, "electrons_in_r²SCAN": {"net_spin_μB": 0, "least_gap_within_one_spin_at_the_k_point_eV": 2.67, "energies_of_other_net_spins_above_it_unrelaxed_eV": {"2 μB": 2.77}}, "top_of_the_host's_phonon_bands_in_r²SCAN": "742 cm⁻¹, from the force constants of a perfect cell of 156 sites. Those lack the long-range field of the longest longitudinal optical waves, which may lie higher, or in a gap. Without that field a gap among the optical bands can also close, and a mode in it then isn't listed.", "local_modes": [{"r²SCAN_wavenumber_cm⁻¹": 357, "degeneracy": 1, "lies": "in the gap between the host's phonon bands, from 342 to 538 cm⁻¹", "shares_of_its_kinetic_energy": {"O#1": 0.39, "Ga#2": 0.14, "Ga#4": 0.14, "Ga#3": 0.14}, "moves_for_a_longest_of_1": {"O#1": "0.80 0.46 0.38", "Ga#2": "0.00 -0.28 0.07", "Ga#3": "-0.24 0.14 0.07", "Ga#4": "-0.01 -0.01 -0.29"}, "changes_of_bonds_with_those_moves": {"O#1–Ga#2": 0.46, "O#1–Ga#3": 0.47, "O#1–Ga#4": 0.53}, "direction_of_O#1's_move": "68° from the c axis", "isotopes_in_r²SCAN": [{"change": "¹⁸O in place of ¹⁶O at O#1", "no_value": "It then mixes with other modes, or no longer counts as local."}], "by_method_cm⁻¹": {"r²SCAN": 357, "HSE06": 358, "PBEsol": 345, "RPBE": 351}, "methods'_range_as_%_of_their_mean": 3.9}], "light_atoms_in_r²SCAN": [{"atom": "O#1", "neighbours_Å": {"Ga#2": 1.897, "Ga#3": 1.898, "Ga#4": 1.913}, "principal_axes": [{"axis": "-0.50 0.86 0.00", "force_constant_eV/Å²": 20.1, "own_wavenumber_cm⁻¹": 585, "quartiles_cm⁻¹": [570, 580, 640]}, {"axis": "0.31 0.19 -0.93", "force_constant_eV/Å²": 18.8, "own_wavenumber_cm⁻¹": 566, "quartiles_cm⁻¹": [560, 560, 600]}, {"axis": "0.81 0.47 0.36", "force_constant_eV/Å²": 5.71, "own_wavenumber_cm⁻¹": 312, "quartiles_cm⁻¹": [240, 320, 360]}]}], "bonds_by_method_Å": {"mean from O#1 to Ga#2, Ga#3 and Ga#4": {"r²SCAN": 1.903, "HSE06": 1.901, "PBEsol": 1.905, "RPBE": 1.912}}, "host_crystal": {"primitive_cell_Å": ["3.1839 0.0000 0.0000", "-1.5920 2.7574 0.0000", "0.0000 0.0000 5.1846"], "supercell_matrices": {"72 sites": [[-2, 1, 1], [2, -1, 1], [3, 3, 1]]}}, "run_times": ["r²SCAN relaxation, force constants and local modes, in VASP, in the small cell (71 atoms): 1,194 s on 16 vCPUs (AMD EPYC).", "HSE06 relaxation and displacements, in VASP, in the small cell (71 atoms): 1,210 s on 32 vCPUs (AMD EPYC).", "PBEsol relaxation and displacements, in VASP, in the small cell (71 atoms): 214 s on 16 vCPUs (AMD EPYC).", "RPBE relaxation and displacements, in VASP, in the small cell (71 atoms): 333 s on 16 vCPUs (Intel Xeon).", "r²SCAN single point at another spin, in VASP, in the small cell (71 atoms): 234 s on 16 vCPUs (AMD EPYC)."]}